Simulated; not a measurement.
{"formula": "GdYB8", "space_group": "Cmmm", "property": "plasma frequency and Fermi velocity", "method": {"name": "r²SCAN", "program": "The DFT code and BoltzTraP2 26.3.1", "known_error": "In our tests on 28 metals, its plasma frequencies missed the measured ones by 13% in the median and were mostly too high, most of all in the magnets Fe and FeSn, at 1.7 and 2.6 times the measured."}, "notes": ["BoltzTraP2 interpolated the bands from 1092 irreducible k-points. The sums over the Fermi surface are at 300 K, without spin–orbit coupling. The plasma frequency is Drude's, unscreened. All electrons are taken to have one mean free path λ, which isn't calculated. Correlations that make electrons heavier are left out.", "These are the figures of the magnetic order that is given, and can change much with that order.", "The remaining notes are on the crystal's structure and ground state.", "r²SCAN can choose the wrong magnetic order in a metal."], "values": {"plasma_frequency_eV": 3.0, "rms_fermi_velocity_1e5_m_per_s": 5.96, "resistivity_times_mean_free_path_1e-16_ohm_m2": 34.6, "lowest_plasma_frequency_eV": 2.52, "highest_plasma_frequency_eV": 3.79, "resistivity_times_mean_free_path_along_best_axis_1e-16_ohm_m2": 22.2, "resistivity_times_mean_free_path_along_worst_axis_1e-16_ohm_m2": 47.9}, "structure": {"cell": {"a": 10.043, "b": 10.094, "c": 4.031}, "sites": [["Gd", "4g", 0.1827, 0, 0], ["Y", "4i", 0, 0.3181, 0], ["B", "4h", 0.4124, 0, 0.5], ["B", "4j", 0, 0.0872, 0.5], ["B", "8m", 0.25, 0.25, 0.2033], ["B", "8q", 0.1427, 0.1817, 0.5], ["B", "8q", 0.1813, 0.3568, 0.5]], "relaxed_in": "r²SCAN", "starting_structure": "a guess, made by putting other elements into another crystal's structure, and relaxing or resizing it with learned potentials"}, "ground_state": {"method": "r²SCAN", "program": "dft", "energy_above_hull_meV_per_atom": 0, "magnetic_order": "antiferromagnetic"}, "notes_on_the_results": {"notes": ["The plasma frequency is 3.79 eV along c, 2.52 along a and 2.52 along b, with a root mean square of 3.00. On their own k-mesh, these sums have 0.099 states per eV and atom at the Fermi level.", "The resistivity times λ is 22.2 × 10⁻¹⁶ Ω m² along c, 47.8 along b and 47.9 along a, with a harmonic mean of 34.6."]}, "run_times": {"this_property": ["r²SCAN single point with band energies, 8 runs (20 atoms, 400 k-points, spin-polarised): from 30 s (bands at 72 k-points) to 2.0 min (bands at 425 k-points) on 16 vCPUs (Intel Xeon), summing to 8.7 min.", "BoltzTraP2, band interpolation and Boltzmann transport, 4 runs (20 atoms, 8 bands): from 4 s (72 irreducible k-points) to 12 s (1,092 irreducible k-points) on 4 vCPUs (Intel Xeon), summing to 29 s.", "Together these used 2.3 vCPU-hours."]}}